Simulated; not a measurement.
{"reaction": "SiHCl3 + Cl → SiCl3 + HCl", "what": "Abstraction in the gas: Cl takes H from Si.", "about": "One reaction of two uncharged molecules in the gas. The first is a precursor for atomic layer or chemical vapour deposition, a fragment of one or the product of its earlier exchanges, and the other a co-reactant, etchant, by-product or radical that it may meet. Such reactions run where doses overlap, and are only analogues of those on a surface. The reaction was listed by rule, so the same pair may react faster in another way, and its molecules may never have been made. Each is taken as a monomer, though some, such as BH3 and many of Al's, dimerise. Formulas show which atoms are joined, and no multiple bonds.", "method": {"program": "PySCF 2.15.1, in Gaussian basis sets with density fitting. Elements beyond Kr have scalar-relativistic core potentials, and lighter ones no relativity.", "search": "The learned potential OrbMol-v2 searched each molecule's shapes, conformers and spins. It sought the path from random guesses with the bonds half made, and by drawing the free molecules together, and followed each saddle down on both sides. Isomers of one complex are taken to interconvert freely.", "structures": "The lowest few forms of each molecule and the lowest path's saddles were relaxed in ωB97X-D3(BJ), in def2-TZVP with def2-SVP on C and H. So were that path's intermediates, and the reactants' complex and the deepest one where the potential binds them by over 34 kJ/mol, in one whole spin. That functional also gave the harmonic vibrations (by finite differences), the dipoles, the Mayer bond orders and the Hirshfeld charges, whose free atoms are spherical, spin-restricted Hartree–Fock ones.", "energies": "Single points on those structures in def2-TZVPD, with no counterpoise correction. ωB97M-V is the main method, and each molecule has the spin that is lowest in it. Open shells are unrestricted, and so is a singlet saddle, pair's complex or molecule with a partly filled d shell, where ωB97X-D3(BJ) finds that lower. Those states were tested for stability only in that functional, from which the others start. The d⁰ molecules of Cr, Ru and Os were tested too, unless a doubt says otherwise, but are taken as open shells only where all four functionals prefer that by 8 kJ/mol or more, since exact exchange favours it. Other singlet molecules are restricted and untested. r²SCAN has no exact exchange, and usually puts barriers too low. Spin–orbit coupling is left out, but for the levels of free O, OH and halogen atoms, which are from separate first-order PBE0 runs in our DFT code.", "CCSD(T)": "On restricted Hartree–Fock orbitals with a frozen core, in def2-TZVPP, plus MP2's change on going to def2-QZVPP. It isn't extrapolated to a complete basis. Transition metals' outer s and p shells, and the d shells of Ga to Br and In to I, are correlated in these valence bases with no counterpoise correction, which overbinds their saddles and complexes (by up to 26 kJ/mol, or 39%, in a few tests in MP2).", "thermal_terms": "Ideal gases at 1 bar, of rigid rotors with unscaled harmonic vibrations, each in one conformer. The entropy of modes under about 100 cm⁻¹ is damped by Grimme's formula. All the methods share these terms.", "rates": "Transition-state theory from the free reactants over each saddle, with Eckart's tunnelling. That is in series with their meeting, as hard spheres 5 Å across, and with the products' parting, by detailed balance with such a meeting (or for a single product, with its falling apart at kT/h). They're forward rates, in the limit of high pressure, with any complex in a steady state. An error of 10 kJ/mol changes one eightfold at 300 °C. The shared entropies' error can be tenfold too, and isn't in the spread."}, "known_errors": ["Against measurements on small molecules, ωB97M-V missed three of our five marks. Its reaction enthalpies are off by 7 kJ/mol on average (8%) in 27 cases with no transition metal, which passed, and by 20 (24%) in 14 with one, which missed. Its 16 rates of abstraction are off threefold on average, which passed. Its 12 other rates are off twentyfold, and their changes between like cases by 106%, which missed. The worst are its only two of transition metals: Ti(NMe2)4 with NH3 is ten million times too slow, for no known reason, and Fe(CO)4 with H2, which changes spin, 20,000 times too fast. Its 20 activation energies are off by 7 kJ/mol (42%), which missed. In that order CCSD(T), which lacks that Ti case, is off by 6%, 16%, elevenfold, eightfold and 21%. Four more cases have no calculated rate. Nearly all the rates are of silanes and germanes, and none is of Mo, W, Ru, Rh or Ir, nor of an exchange between centres, a silylation, an addition to an oxo or a transfer of O.", "In 47 random cases with a rate, most of them small, a separate search from other random starts gave one over ten times higher in 1 (2%), by 300,000 times, and over ten times lower in 2.", "DFT refines only the potential's lowest saddle for a stage, unless that fails. "], "molecules": {"SiHCl3": {"spin": "singlet", "reacting_bonds": ["Si–H 1.47 Å, order 0.94"], "charges_e": ["Si +0.35"], "dipole_D": 0.83, "symmetry_number": 3}, "Cl": {"spin": "doublet", "dipole_D": 0.0, "symmetry_number": 1}, "SiCl3": {"spin": "doublet", "dipole_D": 0.59, "symmetry_number": 3}, "HCl": {"spin": "singlet", "reacting_bonds": ["Cl–H 1.28 Å, order 0.99"], "charges_e": ["Cl -0.13"], "dipole_D": 1.26, "symmetry_number": 1}}, "reaction_enthalpy_at_298_K_kJ_mol": {"ωB97M-V": -42.9, "PW6B95-D3(BJ)": -52.7, "PBE0-D3(BJ)": -57.9, "r²SCAN-D4": -63.2, "CCSD(T)": -38.8, "range": "24.4 kJ/mol, 48% of their mean size", "signs": "agree"}, "of_which_zero_point_kJ_mol": -6.4, "reaction_entropy_at_298_K_J_mol_K": 27.3, "ωB97M-V_reaction_free_energy_at_1_bar_kJ_mol": {"100 °C": -53.1, "200 °C": -55.8, "300 °C": -58.5, "400 °C": -61.0}, "paths": [{"whole_spin": "doublet", "tries": 264, "path": "The lowest found. A lower one may exist.", "stages": [{"saddle_between": "the reactants' complex and the products' complex, by descents in DFT", "imaginary_mode_cm-1": "230i", "enthalpy_over_the_free_reactants_at_298_K_kJ_mol": {"ωB97M-V": -3.5, "PW6B95-D3(BJ)": -5.4, "PBE0-D3(BJ)": -5.1, "r²SCAN-D4": -6.6, "CCSD(T)": -0.7, "range": "5.9 kJ/mol, of values near zero", "signs": "too near zero to tell"}, "of_which_zero_point_kJ_mol": -1.3, "entropy_at_298_K_J_mol_K": -97.0, "parting": ["Si–H 1.47 Å, order 0.93"], "forming": ["Cl–H 2.82 Å, order 0.00"], "charge_on_the_first_reactants_atoms_e": -0.02, "spin_on_them": 0.04, "structure_Å": "Cl 0.00 0.00 0.00; Si 0.58 -1.68 -0.96; H 1.47 -1.33 -2.09; Cl 1.59 -2.89 0.32; Cl -1.04 -2.66 -1.67; Cl 3.90 -0.39 -1.01"}]}], "rates": {"°C": [100, 200, 300, 400], "log10_rate_constant_cm3_per_molecule_and_s": {"ωB97M-V": [-11.1, -11.1, -11.1, -11.1], "PW6B95-D3(BJ)": [-10.8, -10.9, -10.9, -11.0], "PBE0-D3(BJ)": [-10.9, -10.9, -11.0, -11.0], "r²SCAN-D4": [-10.7, -10.8, -10.8, -10.9], "CCSD(T)": [-11.5, -11.4, -11.4, -11.3], "range": [0.8, 0.6, 0.6, 0.4]}, "ωB97M-V_log10_chance_per_collision": [-1.7, -1.8, -1.8, -1.9], "ωB97M-V_limited_at_300_°C_by": "a saddle", "ωB97M-V_tunnelling_factor_at_the_highest_saddle": [1.0, 1.0, 1.0, 1.0]}, "doubts": ["Some of these results are doubtful; see the notes after them."], "notes_on_the_results": {"doubts": ["Its highest saddle lies below the free reactants in electronic energy, where transition-state theory overstates the rate. No barrier was sought on the way into the complex before it."]}, "run_times": ["search over shapes, conformers and spins, with the learned potential OrbMol-v2, 3 runs (2 to 5 atoms): 10 to 15 s each on 4 vCPUs (AMD EPYC).", "ωB97X-D3(BJ) relaxations and vibrations, and single points in four functionals, in PySCF (5 atoms): 83 s on 8 vCPUs (Intel Xeon).", "ωB97X-D3(BJ) relaxations and vibrations, and single points in four functionals, in PySCF, 3 runs (1 to 4 atoms): 4 to 217 s each on 4 vCPUs (AMD EPYC).", "search for a reaction's path, with the learned potential OrbMol-v2, 2 runs (6 atoms): 118 to 300 s each on 16 vCPUs (AMD EPYC).", "ωB97X-D3(BJ) saddle search and vibrations, and single points in four functionals, in PySCF (6 atoms): 706 s on 8 vCPUs (AMD EPYC).", "CCSD(T) in a triple-zeta basis, and MP2 in that and a quadruple-zeta one, in PySCF, 2 runs (4 to 6 atoms): 302 to 1,444 s each on 8 vCPUs (AMD EPYC).", "CCSD(T) in a triple-zeta basis, and MP2 in that and a quadruple-zeta one, in PySCF, 3 runs (1 to 5 atoms): 4 to 143 s each on 4 vCPUs (AMD EPYC)."]}